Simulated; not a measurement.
{"title": "Diffusion of Os through Pd₂Si, as an interstitial", "series": ["Guests in Pd₂Si, between the sites", "Os in silicides, between the sites"], "method": "Plane-wave PAW DFT in our DFT code, in a neutral periodic cell of the ideal crystal, of fixed size, at 0 K, with no zero-point energy or spin–orbit coupling. The learned potential PET-OMat-S 1.0 proposed starting structures, and gives none of the values. r²SCAN relaxed them with quicker settings: a 2×2×2 k-mesh, a smearing of 0.2 eV, coarser grids, larger cores for a host's late metals, and plane waves that fade out around 390 eV. r²SCAN's energies are single points at those structures, on a 6×6×5 mesh (interpolated from a coarser one) with that cutoff at 570 eV and a search for lower electronic and magnetic states, and are extrapolated from a smearing of 0.1 eV to none. PBEsol, RPBE and optB86b-vdW gave single points on the coarse mesh, with spin only where r²SCAN has moments and with those structures stretched to each one's own lattice, and take r²SCAN's correction for the mesh.", "search": "The potential found 14 forms and tried 63 paths between them. r²SCAN then made 18 relaxations, screened the saddles that could matter by single points, and made 14 climbing-image elastic bands, from bent starts. No saddle's vibrations were calculated. The search lets the guest push out a host atom that stays near, but adds no other defect to the ideal crystal. This is diffusion through the perfect lattice, while in a real film grain boundaries are often much faster.", "definitions": "The migration barrier is the highest saddle of the lowest path found on which the guest can travel without end, over the defect's lowest form. The highest saddle over the guest's own element is the solution energy plus the barrier. The guest comes from hexagonal close-packed Os. A relaxation volume is by how much the defect would swell the crystal at a fixed shape (which the bulk modulus also assumes), and directions are on the conventional cell's three axes.", "known_errors": "Interstitials' barriers in compounds haven't been checked against measurements. In tests, a final mesh 1.6 times as dense moved 9 barriers by 0.01 eV on average (0.4% of their size, and 0.03 eV at most), and 21 vacancies' formation energies by 0.03 eV on average (1.4% of their size, and 0.13 eV at most). Cells of twice the size moved 14 barriers by 0.09 eV on average (3.0% of their size, and 0.39 eV at most), and 12 vacancies' formation energies by 0.07 eV on average (2.3% of their size, and 0.29 eV at most). VASP in our DFT code's place moved 7 barriers by 0.01 eV on average (0.3% of their size, and 0.02 eV at most), and 4 vacancies' formation energies by 0.01 eV on average (0.3% of their size, and 0.02 eV at most). The search can miss a lower path or form. Of 53 routes that a test searched again, twice as hard and with other potentials, 4 ended with a saddle or a resting form over 0.1 eV lower, and 2 with one that much higher, by up to 23% of the barrier. ", "doubts": ["Some of these results are doubtful; see the notes after them."], "host": {"name": "Pd₂Si", "structure": "Fe₂P type", "space_group": "P-62m (189)", "r²SCAN lattice constants, Å": [6.468, 6.468, 3.505], "r²SCAN bulk modulus, GPa": 194, "supercell": "108 sites, at least 11.2 Å from their images", "formation energy, eV per atom": {"r²SCAN": -0.69, "PBEsol": -0.76, "RPBE": -0.66, "optB86b-vdW": -0.67}, "r²SCAN mean Bader charges, e": {"Pd": -0.38, "Si": 0.77}, "r²SCAN chemical potentials, in eV from the pure elements'": {"Pd-rich": {"Pd": 0.0, "Si": -2.08}, "Si-rich": {"Pd": -1.04, "Si": 0.0}}}, "values": {"migration barrier, eV": {"r²SCAN": 2.44, "PBEsol": 2.45, "RPBE": 2.14, "optB86b-vdW": 2.3}, "solution energy, eV": {"r²SCAN": 1.66, "PBEsol": 2.09, "RPBE": 1.6, "optB86b-vdW": 1.85}, "highest saddle over the guest's own element, eV": {"r²SCAN": 4.1, "PBEsol": 4.54, "RPBE": 3.74, "optB86b-vdW": 4.15}, "directions": "That barrier is for travel within the (0 0 1) plane or any equivalent.", "migration barrier in all three dimensions, eV": {"r²SCAN": 3.23, "PBEsol": 3.33, "RPBE": 2.96, "optB86b-vdW": 3.14}, "with the guest never resting on a host atom's site": {"lowest such form over the lowest of all, eV": {"r²SCAN": 0.33, "PBEsol": 0.25, "RPBE": 0.28, "optB86b-vdW": 0.27}, "migration barrier from that form, eV": {"r²SCAN": 3.04, "PBEsol": 2.95, "RPBE": 2.8, "optB86b-vdW": 2.87}}, "agreement": "r²SCAN, PBEsol, RPBE and optB86b-vdW put the migration barrier from 2.14 to 2.45 eV, a spread of 13% of r²SCAN's value."}, "rates": {"about": "Each is log₁₀ of a rate in s⁻¹, as ν exp(−E/kT) with that functional's energy. ν is 2.3 THz, the frequency in a sine-shaped well of the limiting hop's r²SCAN height, length and mass. That leaves out the entropy and the number of equivalent hops, which can add two or more decades, and an error of 0.1 eV is 0.75 decades at 400 °C.", "one interstitial's passages over the highest saddle": {"100 °C": {"r²SCAN": -20.6, "PBEsol": -20.7, "RPBE": -16.5, "optB86b-vdW": -18.7}, "400 °C": {"r²SCAN": -5.9, "PBEsol": -6.0, "RPBE": -3.7, "optB86b-vdW": -4.9}, "800 °C": {"r²SCAN": 0.9, "PBEsol": 0.9, "RPBE": 2.3, "optB86b-vdW": 1.5}}}, "the lowest form, in r²SCAN": {"form": "The guest is on a site of Pd, 0.11 Å from its centre. Empty or shared sites: Pd (2.9 Å from the guest), Pd (2.9 Å from the guest). An atom of Pd (2.9 Å from the guest) lies off the sites, 2.35 Å from an atom of Si. An atom of Pd (2.9 Å from the guest) lies off the sites, 2.37 Å from an atom of Si. An atom of Pd (3.3 Å from the guest) lies off the sites, 2.34 Å from an atom of Si.", "guest's nearest atoms' distances, Å": {"Si": [2.36, 2.37, 2.38, 2.41], "Pd": [2.9, 2.91, 2.93, 2.94, 2.94, 2.96, 3.0, 3.01]}, "guest's Bader charge, e": -1.12, "guest's Bader volume, Å³": 19.1, "guest's moment, μB": 0.0, "relaxation volume, Å³": 18.2, "atoms around the guest (x y z from it, Å)": "Si 2.27 -0.37 -0.51; Si -0.94 -2.17 -0.15; Si -0.96 1.43 -1.63; Si -0.72 1.42 1.81; Pd 1.03 -2.04 -1.78; Pd 1.65 1.65 -1.74; Pd 0.37 -2.25 1.84; Pd -2.11 -0.76 1.89; Pd 2.21 -0.40 1.90; Pd -2.35 -0.69 -1.66; Pd -0.11 3.00 -0.02; Pd -2.63 1.46 0.20; Pd 1.72 2.17 1.83; Pd -0.05 -0.04 -3.37"}, "the highest saddle, in r²SCAN": {"on a hop in which": "an atom of Pd moves 2.77 Å, the guest moves 2.57 Å and an atom of Pd moves 1.73 Å", "guest's nearest atoms' distances, Å": {"Si": [2.32, 2.33, 2.4], "Pd": [2.62, 2.71, 2.73, 2.74, 2.85, 2.89]}, "guest's Bader charge, e": -0.96, "guest's Bader volume, Å³": 18.8, "guest's moment, μB": 0.0, "relaxation volume, Å³": 27.8, "atoms around the guest (x y z from it, Å)": "Si -0.02 -2.12 0.95; Si 0.02 2.14 -0.92; Si -0.34 1.34 1.97; Pd 2.45 -0.17 -0.91; Pd -2.53 0.08 0.99; Pd 1.81 1.80 0.96; Pd -1.72 -1.91 -0.94; Pd -1.08 0.35 -2.61; Pd 1.18 -0.48 2.59; Si 0.05 -1.84 -2.61; Pd -2.38 2.20 -0.89; Si -3.18 -0.04 -1.34"}, "path": {"about": "Energies here are r²SCAN's with the quicker settings, over form A, which is the lowest with the final ones. These hops can be repeated without end, and each round advances the guest by 3.23 Å along [1 0 0] on average.", "forms": {"A": {"energy, eV": 0.0, "form": "The guest is on a site of Pd, 0.11 Å from its centre. Empty or shared sites: Pd (2.9 Å from the guest), Pd (2.9 Å from the guest). An atom of Pd (2.9 Å from the guest) lies off the sites, 2.35 Å from an atom of Si. An atom of Pd (2.9 Å from the guest) lies off the sites, 2.37 Å from an atom of Si. An atom of Pd (3.3 Å from the guest) lies off the sites, 2.34 Å from an atom of Si."}, "B": {"energy, eV": 0.29, "form": "The guest is on a site of Pd, 0.67 Å from its centre. An atom of Pd (2.5 Å from the guest) lies off the sites, 2.41 Å from an atom of Si."}}, "hops": [{"from": "A", "to": "B", "in which": "an atom of Pd moves 2.77 Å, the guest moves 2.57 Å and an atom of Pd moves 1.73 Å", "top, eV": 2.51}, {"from": "B", "to": "B", "in which": "the guest moves 2.37 Å, an atom of Pd moves 1.96 Å and an atom of Pd moves 1.66 Å", "top, eV": 1.05}, {"from": "B", "to": "A", "in which": "an atom of Pd moves 2.77 Å, the guest moves 2.57 Å and an atom of Pd moves 1.73 Å", "top, eV": 2.51}, {"from": "A", "to": "A", "in which": "an atom of Pd moves 1.23 Å and an atom of Pd moves 1.23 Å", "top, eV": 0.15}]}, "notes_on_the_results": {"doubts": ["With the highest saddle the whole cell distorts (its far half by 0.17 Å), so that energy may depend much on the cell's size."]}, "run_times": ["r²SCAN relaxation of the perfect supercell, in our DFT code (108 atoms): 83 s on 16 vCPUs (AMD EPYC).", "r²SCAN single points at the full cutoff, on the fine mesh with a search for lower electronic states, and on the coarse mesh, in our DFT code, 7 runs (108 to 109 atoms): 36 to 50 s each on one H100.", "single points in PBEsol, RPBE, optB86b-vdW, in our DFT code, 2 runs (108 to 109 atoms): 13 to 61 s each on one H100.", "relaxations of a reference crystal or molecule in each functional, in our DFT code, 8 runs (1 to 9 atoms): 6 to 138 s each on 8 vCPUs (AMD EPYC, Intel Xeon 6975P-C).", "a search for forms and paths with the learned potential PET-OMat-S 1.0, which only proposes structures, 2 runs (109 atoms): 954 to 1,673 s each on 8 vCPUs (AMD EPYC, Intel Xeon).", "a stretch of the search for the lowest path, which is many r²SCAN relaxations and elastic bands, in our DFT code (109 atoms): 481 s on one H100."]}